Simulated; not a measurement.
{"series": "The ideal strength of fluorite-type crystals in shear on (1 1 1) along [-1 -1 2]", "what_changes": "the crystal", "about": "These values are gathered from the members' own records, and the series may have further members that aren't given here. A pair of members is compared in the methods that have both. The methods disagree on it if two put it in opposite orders, each by more than any stated margin, and it's otherwise too close to tell if one is within that margin. Signs are counted likewise. A percentage is null where the mean size is within the margin. Agreement between methods doesn't show that they're right.", "quantities": [{"quantity": "the peak stress, in GPa", "methods_and_checks": ["The ideal strength is the first peak of the true stress against the engineering strain, along a path that keeps the cell's periodicity and the symmetry that the load leaves. It is an upper bound for a crystal with no defects, and real ones usually fail far below it. Each functional followed its own path in VASP 6.6.1 (a patched build). On the cases calculated so far, the main method missed its check against published measurements, most of them taken from abstracts or at second hand: a crystal's lowest limit in shear differed from the stress at an indenter's first pop-in by 38% (1.9 GPa) at the median of 22 crystals, and was the higher in 12, and the order was right in 83% of the pairs whose measurements differ by over 30%."], "members": [{"member": "fluorite-type CoSi2", "note": "In r²SCAN the path becomes unstable at about 10.6% strain and 5.18 GPa, which is 24% of its highest stress, by a soft phonon at q = (0.5, 0.5, -0.5). Beyond that the crystal would leave this path. It may fail there, or turn into a less symmetric form that carries more, which wasn't followed.", "r2SCAN": 21.9, "PBEsol": 17.7, "RPBE": 16.5}, {"member": "fluorite-type PtAl2", "note": "In r²SCAN the path becomes unstable at about 9.0% strain and 2.46 GPa, which is 90% of its highest stress, by a soft phonon at q = (0.5, 0.5, -0.5). Beyond that the crystal would leave this path. It may fail there, or turn into a less symmetric form that carries more, which wasn't followed.", "r2SCAN": 2.75, "PBEsol": 2.51, "RPBE": 2.33}], "agreement": {"margin": 0.2, "all methods": {"on_each_member's_sign": {"agree": 2, "disagree": 0}, "on_each_pair's_order": {"agree": 1, "disagree": 0}}, "PBEsol against r2SCAN": {"on_each_member's_sign": {"agree": 2, "disagree": 0}, "on_each_pair's_order": {"agree": 1, "disagree": 0}, "mean_difference": -2.22, "mean_absolute_difference_as_percent_of_the_mean_size": 18.0, "mean_absolute_difference_in_changes_between_members_as_percent_of_their_mean_size": 20.7}, "RPBE against r2SCAN": {"on_each_member's_sign": {"agree": 2, "disagree": 0}, "on_each_pair's_order": {"agree": 1, "disagree": 0}, "mean_difference": -2.91, "mean_absolute_difference_as_percent_of_the_mean_size": 23.6, "mean_absolute_difference_in_changes_between_members_as_percent_of_their_mean_size": 26.0}}}, {"quantity": "the strain at the peak, in per cent", "methods_and_checks": ["The ideal strength is the first peak of the true stress against the engineering strain, along a path that keeps the cell's periodicity and the symmetry that the load leaves. It is an upper bound for a crystal with no defects, and real ones usually fail far below it. Each functional followed its own path in VASP 6.6.1 (a patched build). On the cases calculated so far, the main method missed its check against published measurements, most of them taken from abstracts or at second hand: a crystal's lowest limit in shear differed from the stress at an indenter's first pop-in by 38% (1.9 GPa) at the median of 22 crystals, and was the higher in 12, and the order was right in 83% of the pairs whose measurements differ by over 30%."], "members": [{"member": "fluorite-type CoSi2", "note": "In r²SCAN the path becomes unstable at about 10.6% strain and 5.18 GPa, which is 24% of its highest stress, by a soft phonon at q = (0.5, 0.5, -0.5). Beyond that the crystal would leave this path. It may fail there, or turn into a less symmetric form that carries more, which wasn't followed.", "r2SCAN": 42.0, "PBEsol": 35.0, "RPBE": 38.5}, {"member": "fluorite-type PtAl2", "note": "In r²SCAN the path becomes unstable at about 9.0% strain and 2.46 GPa, which is 90% of its highest stress, by a soft phonon at q = (0.5, 0.5, -0.5). Beyond that the crystal would leave this path. It may fail there, or turn into a less symmetric form that carries more, which wasn't followed.", "r2SCAN": 11.8, "PBEsol": 12.2, "RPBE": 12.1}], "agreement": {"margin": 2.0, "all methods": {"on_each_member's_sign": {"agree": 2, "disagree": 0}, "on_each_pair's_order": {"agree": 1, "disagree": 0}}, "PBEsol against r2SCAN": {"on_each_member's_sign": {"agree": 2, "disagree": 0}, "on_each_pair's_order": {"agree": 1, "disagree": 0}, "mean_difference": -3.3, "mean_absolute_difference_as_percent_of_the_mean_size": 13.8, "mean_absolute_difference_in_changes_between_members_as_percent_of_their_mean_size": 24.5}, "RPBE against r2SCAN": {"on_each_member's_sign": {"agree": 2, "disagree": 0}, "on_each_pair's_order": {"agree": 1, "disagree": 0}, "mean_difference": -1.6, "mean_absolute_difference_as_percent_of_the_mean_size": 7.1, "mean_absolute_difference_in_changes_between_members_as_percent_of_their_mean_size": 12.6}}}]}